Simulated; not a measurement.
{"material": "P6₃/m Ba₄Ta₂O₉(0001) on Fm-3m Na₂O(111)", "family": "junctions of semiconductors and insulators", "design": {"substrate": "Na2O", "film": "Ba4Ta2O9", "fit": 1}, "method": "One abrupt interface between two stoichiometric slabs in vacuum, at 0 K, with the film strained to the substrate. Indices are on the axes of each space group's standard setting. Each crystal was relaxed beforehand in r²SCAN+rVV10 in VASP. The learned potential PET-MAD ranked its faces and endings, and with D3 chose the arrangement, and but for magnetic metals and some other magnets set the film's thinning and inner displacements and each slab's far face, which DFT holds as they are. r²SCAN+rVV10 in our DFT code (PAW, 480 eV, dipole correction) relaxed up to 6 Å on each side of the interface, and the same atoms of each slab alone, for up to three pairs of endings. The values are those of the pair with the highest work of separation less the cost of its two cuts, which is the potential's less what the bare slabs gain in DFT. Band edges are those of the unstrained bulk crystals in HSE06, plus any spin–orbit shift from r²SCAN in VASP, lined up by the atoms' potentials in each slab's middle, and followed to the interface along any field there.", "check_against_measurements": {"summary": "The valence offsets were compared with published measurements on 103 pairs, whatever face was measured, and the conduction offsets on 40, many of them derived from measured gaps. They were 0.91 and 0.93 eV off (root mean square). Half of the valence offsets were within 0.38 eV, but 19 missed by over 1 eV, and the worst by 3.9 eV. Sorted afterwards, those with a face that is said to be made neutral by a partly filled plane, or with a warning of a field, did no better than predicting no change, and those with a gap of over 6 eV were about 1.2 eV off. The work and the dipole are unchecked. About a fifth of the library was added after this comparison: most of its magnets, ordered alloys and semimetals, every crystal of over 24 atoms, and those with Pr, Nd or a noble gas.", "properties": {"valence offset": {"bar": "missed, with a mean error in a change of 0.92 eV, against a bar of 0.35 and 1.76 for predicting no change", "least_change_taken_as_resolved": "0.95 eV"}, "conduction offset": {"bar": "missed, with a mean error in a change of 0.70 eV, against a bar of 0.35 and 1.42 for predicting no change", "least_change_taken_as_resolved": "0.95 eV"}}}, "known_limit": "Our DFT code often warns that a k-mesh, which is shifted off Γ, lacks the crystal's symmetry. For 107 bulk crystals with that warning, the HSE06 gaps were within 0.1 eV of VASP's. Its effect on the slabs is untested.", "warnings": ["Only those faces of Ba₄Ta₂O₉ that have small cells were tried, so it may have one of lower energy.", "Nothing tests how far the two crystals would react in time, or whether this interface could be grown. Other faces, endings or oxygen contents can give very different values."], "caution": "Some of these results are doubtful; see the notes after them.", "substrate": {"formula": "Na2O", "space_group": "Fm-3m", "lattice_lengths_A": [5.461, 5.461, 5.461], "face": "(111)", "cells_in_the_ending": 1, "outer_planes_before_relaxing": "Na, O at 0.8 Å, Na at 1.6 Å", "on_the_relaxed_bare_face": "each element's outermost atom lies at a depth of 0.0 Å for Na and 0.8 Å for O", "hse06_gap_eV": 3.59, "r2scan_rvv10_gap_without_spin_orbit_coupling_eV": 2.64, "spin_orbit_coupling_included": false, "bare_ionisation_energy_eV": 3.93, "bare_electron_affinity_eV": 0.34}, "film": {"formula": "Ba4Ta2O9", "space_group": "P6_3/m", "lattice_lengths_A": [6.069, 6.069, 16.417], "face": "(0001)", "cells_in_the_ending": 2, "outer_planes_before_relaxing": "Ba, O₆ at 1.8 Å, Ba₂ at 2.2 Å, Ta₂ at 2.6 Å", "on_the_relaxed_bare_face": "each element's outermost atom lies at a depth of 0.0 Å for Ba, 1.3 Å for O and 2.5 Å for Ta", "note": "The lattice lengths are the unstrained crystal's, and the bare levels the strained film's.", "hse06_gap_eV": 5.6, "r2scan_rvv10_gap_without_spin_orbit_coupling_eV": 4.56, "spin_orbit_coupling_included": true, "bare_ionisation_energy_eV": 3.86, "bare_electron_affinity_eV": -1.74}, "fit": "4 cells of Ba₄Ta₂O₉(0001) on 9 of Na₂O(111), with [11-20] along [10-1], in 116.2 Å² and 342 atoms; the film is strained by −4.6% and −4.6% in the plane and +4.6% along its normal", "values": {"valence_offset_eV": -0.85, "conduction_offset_eV": 1.16, "work_of_separation_J_per_m2": 1.09, "shortest_distance_across_A": 2.11, "interface_dipole_eV": -0.92, "alignment": "straddling (type I), with the lower conduction edge in Na₂O and the higher valence edge in Na₂O"}, "standard_errors": {}, "definitions": {"valence_offset_eV": "The film's valence edge less the substrate's.", "conduction_offset_eV": "The film's conduction edge less the substrate's.", "work_of_separation_J_per_m2": "The energy to part the interface into two relaxed slabs, with the film still strained.", "shortest_distance_across_A": "The shortest distance between an atom of the substrate and one of the film.", "interface_dipole_eV": "How far joining raises the film's levels against the substrate's, from where a common vacuum level puts them."}, "search": ["the learned potential PET-MAD, with D3's dispersion, relaxed 32 placings, and has a work of separation of 1.25 J/m² for this one", "Na₂O ends, before relaxing and in one cell of its face, in Na, O at 0.8 Å, Na at 1.6 Å", "Ba₄Ta₂O₉(0001) is made neutral by a partly filled outer plane, and ends, before relaxing and in 2 cells of its face, in Ba, O₆ at 1.8 Å, Ba₂ at 2.2 Å, Ta₂ at 2.6 Å"], "other_endings": [], "bonding": "shortest distance across 2.11 Å (O–Na, the film's atom first); contacts within 1.17 times their covalent radii and 0.7 Å of both atoms' shortest: O–Na 8.6 per nm² at 2.11–2.49 Å, Ba–O 5.2 per nm² at 2.51–2.86 Å, Ba–Na 3.4 per nm² at 3.08–3.40 Å", "structure": {"cell_A": [[11.585, 0.0, 0.0], [-5.792, 10.032, 0.0], [0.0, 0.0, 57.6]], "symbols": "Na O Na Na O Na Na O Na Na O Na Na O Na Na O Na Na O Na Na O Na Na O Na Na O Na Na O Na Na O Na Na O Na Na O Na Na O Na Na O Na Na O Na Na O Na Na O Na Na O Na Na O Na Na O Na Na O Na Na O Na Na O Na Na O Na Na O Na Na O Na Na O Na Na O Na Na O Na Na O Na Na O Na Na O Na Na O Na Na O Na Na O Na Na O Na Na O Na Na O Na Na O Na Na O Na Na O Na Na O Na Na O Na Na O Na Na O Na Na O Na Na O Na Na O Na Na O Na Na O Na Na O Na Na O Na Ba O O O O O O Ba Ba Ta Ta Ba O O O Ba O O O Ta Ta Ba Ba O O O O O O Ba Ba O O O O O O Ba Ba Ta Ta Ba O O O Ba O O O Ta Ta Ba Ba O O O O O O Ba Ba O O O O O O Ba Ba Ta Ta Ba O O O Ba O O O Ta Ta Ba Ba O O O O O O Ba Ba O O O O O O Ba Ba Ta Ta Ba O O O Ba O O O Ta Ta Ba Ba O O O O O O Ba Ba O O O O O O Ba Ba Ta Ta Ba O O O Ba O O O Ta Ta Ba Ba O O O O O O Ba Ba O O O O O O Ba Ba Ta Ta Ba O O O Ba O O O Ta Ta Ba Ba O O O O O O Ba", "substrate_atoms": 162, "positions_from_the_learned_potential_A": [[-5.79, 10.03, 6.99], [1.94, 1.11, 7.81], [0.01, 2.23, 8.62], [1.93, 1.11, 10.19], [0.0, 2.23, 10.97], [0.0, 0.0, 11.76], [0.0, 2.23, 13.34], [0.0, 0.0, 14.13], [1.93, 1.11, 14.91], [0.0, 0.0, 16.49], [1.93, 1.11, 17.28], [0.0, 2.23, 18.07], [1.9, 1.11, 19.67], [-0.01, 2.23, 20.36], [5.68, 10.01, 21.23], [-0.07, 2.25, 22.61], [11.47, 0.02, 23.58], [-3.95, 9.07, 22.81], [-1.93, 3.34, 6.99], [0.01, 4.46, 7.81], [-1.92, 5.57, 8.62], [-0.0, 4.46, 10.19], [-1.93, 5.57, 10.97], [-1.93, 3.34, 11.76], [-1.93, 5.57, 13.34], [-1.93, 3.34, 14.13], [-0.0, 4.46, 14.91], [-1.93, 3.34, 16.49], [0.0, 4.46, 17.28], [-1.93, 5.57, 18.07], [0.01, 4.48, 19.61], [-1.95, 5.59, 20.39], [9.63, 3.34, 21.06], [-1.97, 5.51, 22.67], [9.65, 3.33, 23.36], [-0.17, 4.42, 24.26], [-3.86, 6.68, 6.99], [-1.93, 7.8, 7.81], [-3.86, 8.92, 8.62], [-1.93, 7.8, 10.19], [-3.86, 8.92, 10.97], [-3.86, 6.69, 11.76], [-3.86, 8.92, 13.34], [-3.86, 6.69, 14.13], [-1.93, 7.8, 14.91], [-3.86, 6.69, 16.49], [-1.93, 7.8, 17.28], [-3.86, 8.92, 18.07], [-1.95, 7.79, 19.64], [-3.86, 8.94, 20.5], [7.69, 6.73, 21.28], [-1.89, 7.94, 23.97], [-3.74, 6.65, 23.69], [-2.21, 6.43, 25.77], [-1.93, 10.03, 6.99], [5.8, 1.11, 7.81], [3.87, 2.23, 8.62], [5.79, 1.11, 10.19], [3.86, 2.23, 10.97], [3.86, 0.0, 11.76], [3.86, 2.23, 13.34], [3.86, 0.0, 14.13], [5.79, 1.11, 14.91], [3.86, 0.0, 16.49], [5.79, 1.11, 17.28], [3.86, 2.23, 18.07], [5.8, 1.12, 19.64], [3.85, 2.23, 20.46], [3.87, 0.02, 21.21], [3.74, 2.21, 22.79], [3.82, 0.09, 23.73], [0.13, 8.97, 22.72], [1.94, 3.34, 6.99], [3.87, 4.46, 7.81], [1.94, 5.57, 8.62], [3.86, 4.46, 10.19], [1.93, 5.57, 10.97], [1.93, 3.34, 11.76], [1.93, 5.57, 13.34], [1.93, 3.34, 14.13], [3.86, 4.46, 14.91], [1.93, 3.34, 16.49], [3.86, 4.46, 17.28], [1.93, 5.57, 18.07], [3.87, 4.48, 19.65], [1.94, 5.59, 20.45], [1.93, 3.41, 21.21], [1.95, 5.67, 22.93], [1.82, 3.37, 23.57], [3.87, 4.26, 24.52], [0.01, 6.68, 6.99], [1.94, 7.8, 7.81], [0.01, 8.92, 8.62], [1.93, 7.8, 10.19], [0.0, 8.92, 10.97], [-0.0, 6.69, 11.76], [0.0, 8.92, 13.34], [-0.0, 6.69, 14.13], [1.93, 7.8, 14.91], [-0.0, 6.69, 16.49], [1.93, 7.8, 17.28], [0.0, 8.92, 18.07], [1.94, 7.77, 19.63], [0.01, 8.92, 20.46], [0.0, 6.68, 21.22], [1.27, 7.93, 24.94], [-0.1, 6.66, 23.57], [3.62, 6.51, 25.79], [1.94, 10.03, 6.99], [9.66, 1.11, 7.81], [7.73, 2.23, 8.62], [9.65, 1.11, 10.19], [7.73, 2.23, 10.97], [7.72, 0.0, 11.76], [7.72, 2.23, 13.34], [7.72, 0.0, 14.13], [9.65, 1.11, 14.91], [7.72, 0.0, 16.49], [9.65, 1.11, 17.28], [7.72, 2.23, 18.07], [9.66, 1.09, 19.59], [7.72, 2.2, 20.38], [2.02, 10.0, 21.2], [7.77, 2.21, 22.64], [1.96, 10.03, 23.64], [9.62, 1.35, 24.52], [5.8, 3.34, 6.99], [7.73, 4.46, 7.81], [5.8, 5.57, 8.62], [7.72, 4.46, 10.19], [5.8, 5.57, 10.97], [5.79, 3.34, 11.76], [5.79, 5.57, 13.34], [5.79, 3.34, 14.13], [7.72, 4.46, 14.91], [5.79, 3.34, 16.49], [7.72, 4.46, 17.28], [5.79, 5.57, 18.07], [7.69, 4.49, 19.63], [5.82, 5.58, 20.45], [5.77, 3.36, 21.24], [5.89, 5.55, 22.91], [5.87, 3.34, 23.59], [7.92, 4.22, 24.49], [3.87, 6.68, 6.99], [5.8, 7.8, 7.81], [3.87, 8.92, 8.62], [5.79, 7.8, 10.19], [3.86, 8.92, 10.97], [3.86, 6.69, 11.76], [3.86, 8.92, 13.34], [3.86, 6.69, 14.13], [5.79, 7.8, 14.91], [3.86, 6.69, 16.49], [5.79, 7.8, 17.28], [3.86, 8.92, 18.07], [5.8, 7.79, 19.63], [3.87, 8.88, 20.41], [3.9, 6.68, 21.29], [3.8, 8.8, 23.05], [3.95, 6.55, 23.64], [5.97, 7.75, 24.69], [-2.16, 6.49, 50.61], [-1.04, 7.65, 48.91], [1.73, 7.01, 49.25], [0.93, 9.74, 48.94], [7.95, 2.45, 48.93], [5.01, 2.2, 48.88], [3.81, 4.83, 48.96], [6.53, 4.62, 48.58], [3.55, 9.99, 48.73], [0.65, 8.14, 48.12], [9.43, 3.13, 48.08], [-2.17, 6.46, 46.54], [2.09, 8.71, 46.67], [0.56, 6.6, 46.63], [-0.53, 9.01, 46.59], [6.51, 1.43, 46.68], [5.01, 3.79, 46.56], [9.28, 1.6, 46.6], [8.17, 4.02, 46.58], [0.72, 8.13, 45.12], [9.41, 3.11, 45.12], [6.52, 4.78, 44.6], [3.62, 9.8, 44.6], [1.01, 9.75, 44.22], [-0.82, 7.56, 44.23], [1.98, 7.07, 44.22], [3.9, 4.73, 44.22], [7.87, 2.55, 44.23], [4.88, 2.06, 44.22], [-2.17, 6.45, 42.32], [6.52, 1.44, 42.32], [6.24, 3.16, 40.41], [8.06, 5.34, 40.42], [5.26, 5.84, 40.41], [3.34, 8.18, 40.41], [5.16, 0.33, 40.42], [8.15, 0.82, 40.41], [0.73, 8.12, 40.03], [9.42, 3.11, 40.03], [6.52, 4.78, 39.52], [3.62, 9.8, 39.52], [-2.17, 6.45, 38.03], [5.12, 4.17, 38.03], [6.69, 6.3, 38.02], [7.75, 3.88, 38.03], [6.52, 1.44, 38.03], [2.23, 9.19, 38.03], [3.8, 1.28, 38.02], [-0.94, 8.89, 38.03], [6.52, 4.78, 36.53], [3.62, 9.8, 36.53], [0.73, 8.12, 36.02], [9.41, 3.11, 36.02], [8.06, 5.34, 35.63], [5.26, 5.83, 35.64], [6.24, 3.16, 35.65], [5.16, 0.33, 35.63], [8.15, 0.82, 35.64], [3.34, 8.17, 35.65], [-2.17, 6.45, 33.74], [6.52, 1.44, 33.74], [-0.82, 7.56, 31.83], [1.99, 7.07, 31.83], [1.01, 9.74, 31.83], [7.87, 2.54, 31.83], [4.88, 2.05, 31.83], [3.91, 4.73, 31.83], [6.52, 4.78, 31.44], [3.62, 9.8, 31.44], [0.73, 8.13, 30.94], [9.42, 3.11, 30.89], [-2.17, 6.42, 29.44], [2.13, 8.76, 29.48], [0.58, 6.61, 29.43], [-0.52, 9.01, 29.45], [6.54, 1.47, 29.4], [5.0, 3.78, 29.43], [9.28, 1.59, 29.35], [8.18, 3.97, 29.4], [0.73, 8.17, 27.97], [9.42, 3.06, 27.82], [6.49, 4.81, 27.44], [3.67, 9.72, 27.4], [1.02, 9.81, 27.13], [-0.74, 7.6, 26.94], [2.06, 7.2, 27.04], [3.83, 4.66, 26.92], [7.85, 2.63, 26.88], [4.88, 2.02, 27.18], [5.99, 1.24, 25.01], [3.63, 6.49, 50.61], [4.76, 7.65, 48.91], [7.52, 7.01, 49.25], [-4.86, 9.74, 48.94], [2.16, 2.45, 48.93], [-0.78, 2.2, 48.88], [-1.98, 4.83, 48.96], [0.74, 4.62, 48.58], [-2.24, 9.99, 48.73], [6.44, 8.14, 48.12], [3.64, 3.13, 48.08], [3.62, 6.46, 46.54], [-3.7, 8.71, 46.67], [6.35, 6.6, 46.63], [5.26, 9.01, 46.59], [0.72, 1.43, 46.68], [-0.78, 3.79, 46.56], [3.49, 1.6, 46.6], [2.38, 4.02, 46.58], [6.52, 8.13, 45.12], [3.62, 3.11, 45.12], [0.73, 4.78, 44.6], [-2.17, 9.8, 44.6], [-4.79, 9.75, 44.22], [4.97, 7.56, 44.23], [-3.81, 7.07, 44.22], [-1.89, 4.73, 44.22], [2.07, 2.55, 44.23], [-0.91, 2.06, 44.22], [3.62, 6.45, 42.32], [0.73, 1.44, 42.32], [0.44, 3.16, 40.41], [2.27, 5.34, 40.42], [-0.54, 5.84, 40.41], [-2.45, 8.18, 40.41], [10.96, 0.33, 40.42], [2.36, 0.82, 40.41], [6.52, 8.12, 40.03], [3.62, 3.11, 40.03], [0.73, 4.78, 39.52], [-2.17, 9.8, 39.52], [3.62, 6.45, 38.03], [-0.67, 4.17, 38.03], [0.9, 6.3, 38.02], [1.96, 3.88, 38.03], [0.73, 1.44, 38.03], [-3.56, 9.19, 38.03], [9.59, 1.28, 38.02], [4.85, 8.89, 38.03], [0.73, 4.78, 36.53], [-2.17, 9.8, 36.53], [6.52, 8.12, 36.02], [3.62, 3.11, 36.02], [2.27, 5.34, 35.63], [-0.54, 5.83, 35.64], [0.44, 3.16, 35.65], [10.96, 0.33, 35.63], [2.36, 0.82, 35.64], [-2.45, 8.17, 35.65], [3.62, 6.45, 33.74], [0.73, 1.44, 33.74], [4.97, 7.56, 31.83], [-3.8, 7.07, 31.83], [-4.78, 9.74, 31.83], [2.08, 2.54, 31.83], [-0.91, 2.05, 31.83], [-1.89, 4.73, 31.83], [0.73, 4.78, 31.44], [-2.17, 9.8, 31.44], [6.52, 8.13, 30.95], [3.62, 3.1, 30.94], [3.63, 6.47, 29.49], [-3.67, 8.76, 29.5], [6.37, 6.59, 29.47], [5.27, 8.97, 29.44], [0.72, 1.43, 29.42], [-0.78, 3.72, 29.4], [3.46, 1.6, 29.5], [2.4, 4.05, 29.47], [6.56, 8.11, 27.99], [3.61, 3.12, 27.98], [0.75, 4.82, 27.45], [-2.17, 9.76, 27.49], [-4.8, 9.76, 27.15], [5.11, 7.46, 26.98], [-3.66, 7.13, 27.2], [-1.84, 4.74, 27.02], [2.01, 2.49, 27.26], [-0.95, 2.03, 26.83], [1.44, 1.28, 25.08]], "relaxed_positions_A": [[-5.79, 10.03, 6.99], [1.94, 1.11, 7.81], [0.01, 2.23, 8.62], [1.93, 1.11, 10.19], [0.0, 2.23, 10.97], [0.0, 0.0, 11.76], [0.0, 2.23, 13.34], [0.0, 0.0, 14.13], [1.93, 1.11, 14.91], [0.0, 0.0, 16.49], [1.93, 1.11, 17.28], [0.0, 2.23, 18.07], [1.92, 1.12, 19.67], [0.01, 2.23, 20.39], [5.73, 9.98, 21.26], [-0.06, 2.22, 22.65], [11.55, 0.03, 23.61], [-3.9, 8.93, 22.86], [-1.93, 3.34, 6.99], [0.01, 4.46, 7.81], [-1.92, 5.57, 8.62], [-0.0, 4.46, 10.19], [-1.93, 5.57, 10.97], [-1.93, 3.34, 11.76], [-1.93, 5.57, 13.34], [-1.93, 3.34, 14.13], [0.0, 4.46, 14.91], [-1.93, 3.34, 16.49], [0.0, 4.46, 17.28], [-1.93, 5.57, 18.07], [0.03, 4.48, 19.63], [-1.93, 5.6, 20.4], [9.66, 3.38, 21.12], [-1.95, 5.6, 22.73], [9.69, 3.36, 23.41], [-0.09, 4.47, 24.23], [-3.86, 6.68, 6.99], [-1.93, 7.8, 7.81], [-3.86, 8.92, 8.62], [-1.93, 7.8, 10.19], [-3.86, 8.92, 10.97], [-3.86, 6.69, 11.76], [-3.86, 8.92, 13.34], [-3.86, 6.69, 14.13], [-1.93, 7.8, 14.91], [-3.86, 6.69, 16.49], [-1.93, 7.8, 17.28], [-3.86, 8.92, 18.07], [-1.93, 7.82, 19.65], [-3.86, 8.92, 20.49], [7.72, 6.7, 21.26], [-1.75, 8.01, 24.29], [-3.69, 6.7, 23.77], [-2.34, 6.35, 25.84], [-1.93, 10.03, 6.99], [5.8, 1.11, 7.81], [3.87, 2.23, 8.62], [5.79, 1.11, 10.19], [3.86, 2.23, 10.97], [3.86, 0.0, 11.76], [3.86, 2.23, 13.34], [3.86, 0.0, 14.13], [5.79, 1.11, 14.91], [3.86, 0.0, 16.49], [5.79, 1.11, 17.28], [3.86, 2.23, 18.07], [5.81, 1.12, 19.67], [3.87, 2.24, 20.47], [3.85, 0.01, 21.26], [3.88, 2.23, 22.81], [3.85, 0.11, 23.74], [0.11, 9.0, 22.73], [1.94, 3.34, 6.99], [3.87, 4.46, 7.81], [1.94, 5.57, 8.62], [3.86, 4.46, 10.19], [1.93, 5.57, 10.97], [1.93, 3.34, 11.76], [1.93, 5.57, 13.34], [1.93, 3.34, 14.13], [3.86, 4.46, 14.91], [1.93, 3.34, 16.49], [3.86, 4.46, 17.28], [1.93, 5.57, 18.07], [3.88, 4.48, 19.67], [1.95, 5.59, 20.45], [1.94, 3.4, 21.25], [1.99, 5.69, 22.9], [1.87, 3.38, 23.59], [3.88, 4.25, 24.56], [0.01, 6.68, 6.99], [1.94, 7.8, 7.81], [0.01, 8.92, 8.62], [1.93, 7.8, 10.19], [0.0, 8.92, 10.97], [0.0, 6.69, 11.76], [0.0, 8.92, 13.34], [0.0, 6.69, 14.13], [1.93, 7.8, 14.91], [0.0, 6.69, 16.49], [1.93, 7.8, 17.28], [0.0, 8.92, 18.07], [1.96, 7.79, 19.66], [0.01, 8.94, 20.45], [0.02, 6.69, 21.22], [1.4, 7.93, 24.87], [-0.04, 6.72, 23.55], [3.6, 6.48, 25.83], [1.94, 10.03, 6.99], [9.66, 1.11, 7.81], [7.73, 2.23, 8.62], [9.65, 1.11, 10.19], [7.73, 2.23, 10.97], [7.72, 0.0, 11.76], [7.72, 2.23, 13.34], [7.72, 0.0, 14.13], [9.65, 1.11, 14.91], [7.72, 0.0, 16.49], [9.65, 1.11, 17.28], [7.72, 2.23, 18.07], [9.67, 1.1, 19.62], [7.74, 2.22, 20.4], [2.04, 10.0, 21.23], [7.81, 2.19, 22.7], [1.98, 10.03, 23.66], [9.75, 1.42, 24.65], [5.8, 3.34, 6.99], [7.73, 4.46, 7.81], [5.8, 5.57, 8.62], [7.72, 4.46, 10.19], [5.8, 5.57, 10.97], [5.79, 3.34, 11.76], [5.79, 5.57, 13.34], [5.79, 3.34, 14.13], [7.72, 4.46, 14.91], [5.79, 3.34, 16.49], [7.72, 4.46, 17.28], [5.79, 5.57, 18.07], [7.71, 4.48, 19.63], [5.83, 5.59, 20.47], [5.82, 3.39, 21.27], [5.89, 5.61, 22.99], [5.89, 3.36, 23.63], [7.92, 4.23, 24.51], [3.87, 6.68, 6.99], [5.8, 7.8, 7.81], [3.87, 8.92, 8.62], [5.79, 7.8, 10.19], [3.86, 8.92, 10.97], [3.86, 6.69, 11.76], [3.86, 8.92, 13.34], [3.86, 6.69, 14.13], [5.79, 7.8, 14.91], [3.86, 6.69, 16.49], [5.79, 7.8, 17.28], [3.86, 8.92, 18.07], [5.8, 7.79, 19.65], [3.88, 8.9, 20.43], [3.93, 6.7, 21.31], [3.86, 8.84, 23.1], [3.96, 6.6, 23.68], [6.03, 7.84, 24.84], [-2.23, 6.45, 50.65], [-1.1, 7.61, 48.95], [1.66, 6.98, 49.3], [0.86, 9.71, 48.98], [7.89, 2.41, 48.97], [4.94, 2.17, 48.92], [3.74, 4.8, 49.01], [6.47, 4.59, 48.62], [3.49, 9.96, 48.77], [0.58, 8.1, 48.16], [9.37, 3.1, 48.12], [-2.24, 6.43, 46.58], [2.02, 8.67, 46.71], [0.49, 6.56, 46.67], [-0.59, 8.98, 46.63], [6.45, 1.39, 46.72], [4.94, 3.75, 46.6], [9.22, 1.57, 46.64], [8.1, 3.99, 46.62], [0.66, 8.09, 45.16], [9.35, 3.08, 45.16], [6.45, 4.75, 44.65], [3.56, 9.77, 44.65], [0.94, 9.71, 44.26], [-0.89, 7.53, 44.27], [1.92, 7.04, 44.26], [3.84, 4.7, 44.26], [7.8, 2.51, 44.27], [4.81, 2.02, 44.26], [-2.23, 6.42, 42.36], [6.45, 1.41, 42.36], [6.17, 3.13, 40.45], [7.99, 5.31, 40.46], [5.19, 5.8, 40.45], [3.27, 8.14, 40.45], [5.1, 0.29, 40.46], [8.09, 0.79, 40.45], [0.66, 8.09, 40.07], [9.35, 3.08, 40.07], [6.45, 4.75, 39.56], [3.56, 9.76, 39.56], [-2.23, 6.42, 38.07], [5.06, 4.14, 38.07], [6.63, 6.26, 38.07], [7.68, 3.84, 38.07], [6.45, 1.41, 38.07], [2.16, 9.15, 38.07], [3.73, 1.25, 38.07], [-1.01, 8.86, 38.07], [6.45, 4.75, 36.58], [3.56, 9.76, 36.58], [0.66, 8.09, 36.06], [9.35, 3.07, 36.06], [7.99, 5.31, 35.67], [5.19, 5.8, 35.68], [6.17, 3.12, 35.69], [5.1, 0.29, 35.67], [8.09, 0.78, 35.68], [3.27, 8.14, 35.69], [-2.23, 6.42, 33.78], [6.45, 1.41, 33.78], [-0.88, 7.53, 31.87], [1.92, 7.04, 31.87], [0.94, 9.71, 31.87], [7.81, 2.51, 31.87], [4.82, 2.02, 31.87], [3.84, 4.7, 31.87], [6.45, 4.75, 31.48], [3.56, 9.77, 31.48], [0.67, 8.1, 30.98], [9.35, 3.08, 30.95], [-2.24, 6.38, 29.51], [2.06, 8.71, 29.51], [0.51, 6.59, 29.44], [-0.58, 8.97, 29.48], [6.46, 1.42, 29.47], [4.93, 3.74, 29.47], [9.21, 1.56, 29.4], [8.1, 3.93, 29.45], [0.65, 8.12, 27.98], [9.35, 3.03, 27.88], [6.42, 4.78, 27.51], [3.6, 9.7, 27.46], [0.98, 9.79, 27.21], [-0.81, 7.61, 26.91], [1.99, 7.16, 27.07], [3.77, 4.63, 26.96], [7.8, 2.6, 26.9], [4.8, 1.98, 27.2], [6.07, 1.26, 25.12], [3.56, 6.45, 50.65], [4.69, 7.61, 48.95], [7.46, 6.98, 49.3], [-4.93, 9.71, 48.98], [2.09, 2.41, 48.97], [-0.85, 2.17, 48.92], [-2.05, 4.8, 49.01], [0.67, 4.59, 48.62], [-2.3, 9.96, 48.77], [6.37, 8.1, 48.16], [3.58, 3.1, 48.12], [3.55, 6.43, 46.58], [-3.77, 8.67, 46.71], [6.29, 6.56, 46.67], [5.2, 8.98, 46.63], [0.66, 1.39, 46.72], [-0.85, 3.75, 46.6], [3.43, 1.57, 46.64], [2.31, 3.99, 46.62], [6.45, 8.09, 45.16], [3.55, 3.08, 45.16], [0.66, 4.75, 44.65], [-2.24, 9.77, 44.65], [-4.85, 9.71, 44.26], [4.9, 7.53, 44.27], [-3.87, 7.04, 44.26], [-1.96, 4.7, 44.26], [2.01, 2.51, 44.27], [-0.98, 2.02, 44.26], [3.56, 6.42, 42.36], [0.66, 1.41, 42.36], [0.38, 3.13, 40.45], [2.2, 5.31, 40.46], [-0.6, 5.8, 40.45], [-2.52, 8.14, 40.45], [10.89, 0.29, 40.46], [2.29, 0.79, 40.45], [6.45, 8.09, 40.07], [3.56, 3.08, 40.07], [0.66, 4.75, 39.56], [-2.24, 9.76, 39.56], [3.56, 6.42, 38.07], [-0.73, 4.14, 38.07], [0.83, 6.26, 38.07], [1.89, 3.84, 38.07], [0.66, 1.41, 38.07], [-3.63, 9.15, 38.07], [9.52, 1.25, 38.07], [4.79, 8.86, 38.07], [0.66, 4.75, 36.58], [-2.23, 9.76, 36.58], [6.45, 8.09, 36.06], [3.56, 3.07, 36.06], [2.2, 5.31, 35.67], [-0.6, 5.8, 35.68], [0.38, 3.12, 35.69], [10.89, 0.29, 35.67], [2.29, 0.78, 35.68], [-2.52, 8.14, 35.69], [3.56, 6.42, 33.78], [0.66, 1.41, 33.78], [4.91, 7.53, 31.87], [-3.87, 7.04, 31.87], [-4.85, 9.71, 31.87], [2.01, 2.51, 31.87], [-0.97, 2.02, 31.87], [-1.95, 4.7, 31.87], [0.66, 4.75, 31.48], [-2.24, 9.77, 31.48], [6.46, 8.09, 31.0], [3.55, 3.07, 30.99], [3.57, 6.44, 29.54], [-3.73, 8.74, 29.54], [6.3, 6.57, 29.52], [5.22, 8.96, 29.48], [0.65, 1.41, 29.47], [-0.85, 3.68, 29.46], [3.4, 1.57, 29.54], [2.33, 4.02, 29.51], [6.5, 8.1, 28.04], [3.54, 3.1, 28.02], [0.69, 4.77, 27.48], [-2.23, 9.73, 27.58], [-4.85, 9.7, 27.11], [5.04, 7.43, 27.05], [-3.74, 7.06, 27.27], [-1.9, 4.71, 27.11], [1.94, 2.46, 27.28], [-1.0, 2.0, 26.92], [1.63, 1.24, 25.04]], "largest_force_eV_per_A": 0.073}, "notes_on_the_results": {"warnings": ["In the slab of Ba₄Ta₂O₉, the elements' potentials have shifted from the bulk's by amounts that differ by 0.27 eV, and their mean places its edges.", "Alone, the slab of Ba₄Ta₂O₉ has states deep in its gap, as a face that isn't fully reconstructed does. Its bare levels, the dipole and the work may therefore be far from a real surface's, and so may the line-up where the crystals hardly bond.", "The joined cell has rearranged, moving an atom of Na in Na₂O by 2.7 Å, and another search could end elsewhere.", "The crystals have begun to react or mix, and the values include that. These atoms have lost at least half of their shortest bonds to their own crystal, and are bonded to the other: 3 Na of Na₂O (from O to O)."]}, "run_times": ["structure search with the learned potential PET-MAD and D3 (342 atoms): 1,343 s on 16 vCPUs (AMD EPYC).", "r²SCAN+rVV10 potentials and edges of a bulk crystal in our DFT code, 2 runs (3 to 30 atoms): 9 s each on 16 vCPUs (AMD EPYC).", "HSE06 band edges of a bulk crystal in our DFT code (3 atoms): 6 s on 16 vCPUs (Intel Xeon).", "HSE06 band edges of a bulk crystal in our DFT code (30 atoms): 21 s on 60 vCPUs (AMD EPYC).", "r²SCAN+rVV10 relaxation of a slab in our DFT code, 3 runs (162 to 342 atoms): 158 to 2,581 s each on 16 vCPUs (Intel Xeon).", "r²SCAN+rVV10 single point of a slab in our DFT code, 3 runs (162 to 342 atoms): 82 to 581 s each on 16 vCPUs (Intel Xeon)."]}